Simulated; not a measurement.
{"series": "Single impacts of Ar at 25 eV on amorphous Si₃N₄, along the normal, aimed at a point 0.1 Å from the highest atom of the first element in the host's formula", "what_changes": "the surface's ending or coverage, and with it the atoms at the aim", "about": "These values are gathered from the members' own records, and the series may have further members that aren't given here. A pair of members is compared in the methods that have both. The methods disagree on it if two put it in opposite orders, each by more than any stated margin, and it's otherwise too close to tell if one is within that margin. Signs are counted likewise. A percentage is null where the mean size is within the margin. Agreement between methods doesn't show that they're right.", "quantities": [{"quantity": "the share of its energy that the projectile takes away, in %", "methods_and_checks": ["Each value is from one trajectory of a neutral atom into a slab at rest, by Born–Oppenheimer dynamics in VASP in the functional that is named. It hasn't been checked against measurements. The periodic cells are small, which can change what leaves and the damage. Such cells were tested against much larger ones with Ar, on a learned potential. Where either cell lost an atom off its top, both lost as many in about 70%. The counts of broken bonds differed by 28% of their mean. Bonds are judged by distance."], "members": [{"member": "a rearranged form of amorphous Si₃N₄ with F and NH", "note": "In r²SCAN: The Ar is reflected, and keeps 2.84 eV (11.4% of its energy). Nothing else leaves within 308 fs. Once relaxed, atoms of the slab that have moved by over 1 Å: 2 F (the deepest began 0.3 Å beneath the host's top), of which 1 took a like atom's place. The furthest move is 3.01 Å. Bonds between its remaining atoms that are broken: 1 Si–F. New ones: 1 Si–F (1.63 Å).", "r²SCAN": 11.4}, {"member": "a rearranged form of amorphous Si₃N₄ with NH₂ and NH", "note": "In r²SCAN: The Ar is reflected, and keeps 1.71 eV (6.8% of its energy). Nothing else leaves within 347 fs. Once relaxed, atoms of the slab that have moved by over 1 Å: 1 Si, 3 N and 7 H (the deepest began 2.6 Å beneath the host's top). The furthest move is 3.73 Å. Bonds between its remaining atoms that are broken: 3 Si–N and 1 N–H. New ones: 3 Si–N, 1 Si–H and 1 N–N (1.43 to 1.95 Å). Its own record lists a doubt.", "r²SCAN": 6.8}]}, {"quantity": "the projectile's greatest depth beneath the top layer of Si atoms, in Å", "methods_and_checks": ["Each value is from one trajectory of a neutral atom into a slab at rest, by Born–Oppenheimer dynamics in VASP in the functional that is named. It hasn't been checked against measurements. That layer's height is the one above which the slab at rest has about one such atom per 30 Å²."], "members": [{"member": "a rearranged form of amorphous Si₃N₄ with F and NH", "note": "Its highest Si, which is bonded to 3 N and 1 F, lies 0.5 Å above that layer, and its highest atom of any kind 2.0 Å.", "r²SCAN": -1.83}, {"member": "a rearranged form of amorphous Si₃N₄ with NH₂ and NH", "note": "Its highest Si, which is bonded to 4 N, lies 1.3 Å above that layer, and its highest atom of any kind 3.6 Å. Its own record lists a doubt.", "r²SCAN": -2.58}]}, {"quantity": "the greatest kinetic energy of any of the slab's atoms, in eV", "methods_and_checks": ["Each value is from one trajectory of a neutral atom into a slab at rest, by Born–Oppenheimer dynamics in VASP in the functional that is named. It hasn't been checked against measurements."], "members": [{"member": "a rearranged form of amorphous Si₃N₄ with F and NH", "r²SCAN": 12.33}, {"member": "a rearranged form of amorphous Si₃N₄ with NH₂ and NH", "note": "Its own record lists a doubt.", "r²SCAN": 10.8}]}, {"quantity": "the potential energy at the step with the greatest force on the projectile, in eV", "methods_and_checks": ["Single points in VASP on structures from one r²SCAN trajectory for each member, counted from the slab at rest and the projectile far away. All the methods share those structures, and what an impact leaves is partly chance, so their agreement doesn't make a jump between members a trend. No such energy has been checked against a measurement."], "members": [{"member": "a rearranged form of amorphous Si₃N₄ with F and NH", "r²SCAN": 7.79, "r²SCAN+rVV10": 7.7, "PBEsol": 7.42, "RPBE": 8.12}, {"member": "a rearranged form of amorphous Si₃N₄ with NH₂ and NH", "note": "Its own record lists a doubt.", "r²SCAN": 7.67, "r²SCAN+rVV10": 7.57, "PBEsol": 7.15, "RPBE": 7.9}], "agreement": {"margin": 0.2, "all methods": {"on_each_member's_sign": {"agree": 2, "disagree": 0}, "on_each_pair's_order": {"agree": 0, "disagree": 0, "too_close_to_tell": 1}}, "r²SCAN+rVV10 against r²SCAN": {"on_each_member's_sign": {"agree": 2, "disagree": 0}, "on_each_pair's_order": {"agree": 0, "disagree": 0, "too_close_to_tell": 1}, "mean_difference": -0.095, "mean_absolute_difference_as_percent_of_the_mean_size": 1.2, "mean_absolute_difference_in_changes_between_members_as_percent_of_their_mean_size": null}, "PBEsol against r²SCAN": {"on_each_member's_sign": {"agree": 2, "disagree": 0}, "on_each_pair's_order": {"agree": 0, "disagree": 0, "too_close_to_tell": 1}, "mean_difference": -0.445, "mean_absolute_difference_as_percent_of_the_mean_size": 5.8, "mean_absolute_difference_in_changes_between_members_as_percent_of_their_mean_size": null}, "RPBE against r²SCAN": {"on_each_member's_sign": {"agree": 2, "disagree": 0}, "on_each_pair's_order": {"agree": 0, "disagree": 0, "too_close_to_tell": 1}, "mean_difference": 0.28, "mean_absolute_difference_as_percent_of_the_mean_size": 3.6, "mean_absolute_difference_in_changes_between_members_as_percent_of_their_mean_size": null}}}, {"quantity": "the lasting energy of the relaxed slab and of all that left it, in eV", "methods_and_checks": ["Single points in VASP on structures from one r²SCAN trajectory for each member, counted from the slab at rest and the projectile far away. All the methods share those structures, and what an impact leaves is partly chance, so their agreement doesn't make a jump between members a trend. No such energy has been checked against a measurement. The periodic cells are small, which can change what leaves and the damage. Such cells were tested against much larger ones with Ar, on a learned potential. Where either cell lost an atom off its top, both lost as many in about 70%. The counts of broken bonds differed by 28% of their mean. Bonds are judged by distance."], "members": [{"member": "a rearranged form of amorphous Si₃N₄ with F and NH", "r²SCAN": 3.65, "r²SCAN+rVV10": 3.6, "PBEsol": 3.37, "RPBE": 3.48}, {"member": "a rearranged form of amorphous Si₃N₄ with NH₂ and NH", "note": "Its own record lists a doubt.", "r²SCAN": 3.47, "r²SCAN+rVV10": 3.41, "PBEsol": 3.13, "RPBE": 3.13}], "agreement": {"margin": 0.3, "all methods": {"on_each_member's_sign": {"agree": 2, "disagree": 0}, "on_each_pair's_order": {"agree": 0, "disagree": 0, "too_close_to_tell": 1}}, "r²SCAN+rVV10 against r²SCAN": {"on_each_member's_sign": {"agree": 2, "disagree": 0}, "on_each_pair's_order": {"agree": 0, "disagree": 0, "too_close_to_tell": 1}, "mean_difference": -0.055, "mean_absolute_difference_as_percent_of_the_mean_size": 1.5, "mean_absolute_difference_in_changes_between_members_as_percent_of_their_mean_size": null}, "PBEsol against r²SCAN": {"on_each_member's_sign": {"agree": 2, "disagree": 0}, "on_each_pair's_order": {"agree": 0, "disagree": 0, "too_close_to_tell": 1}, "mean_difference": -0.31, "mean_absolute_difference_as_percent_of_the_mean_size": 8.7, "mean_absolute_difference_in_changes_between_members_as_percent_of_their_mean_size": null}, "RPBE against r²SCAN": {"on_each_member's_sign": {"agree": 2, "disagree": 0}, "on_each_pair's_order": {"agree": 0, "disagree": 0, "too_close_to_tell": 1}, "mean_difference": -0.255, "mean_absolute_difference_as_percent_of_the_mean_size": 7.2, "mean_absolute_difference_in_changes_between_members_as_percent_of_their_mean_size": null}}}]}